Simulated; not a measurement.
{"formula": "Ba4CeIr3O12", "space_group": "C2/m", "property": "plasma frequency and Fermi velocity", "method": {"name": "r²SCAN", "program": "The DFT code and BoltzTraP2 26.3.1", "known_error": "In our tests on 28 metals, its plasma frequencies missed the measured ones by 13% in the median and were mostly too high, most of all in the magnets Fe and FeSn, at 1.7 and 2.6 times the measured."}, "notes": ["BoltzTraP2 interpolated the bands from 554 irreducible k-points. The sums over the Fermi surface are at 300 K, without spin–orbit coupling. The plasma frequency is Drude's, unscreened. All electrons are taken to have one mean free path λ, which isn't calculated. Correlations that make electrons heavier are left out.", "These are the figures of the magnetic order that is given, and can change much with that order.", "Where Ce's 4f states lie at the Fermi level, their correlation can make the real velocity and plasma frequency far lower.", "The remaining notes are on the crystal's structure and ground state.", "r²SCAN leaves the 4f electron of trivalent Ce at the Fermi level, which can make an insulator a metal. A partly filled 4f shell has several states in r²SCAN, and a calculation can end in one that is up to 0.1 eV per atom above the lowest.", "Without a U, r²SCAN can turn an insulating oxide or halide with moments into a metal.", "r²SCAN can give a metal moments that are too large, or that the real one lacks, and can choose the wrong order."], "caution": "The crystal's structure or ground state is in some doubt; see the notes after the results.", "values": {"plasma_frequency_eV": 0.94, "rms_fermi_velocity_1e5_m_per_s": 1.25, "resistivity_times_mean_free_path_1e-16_ohm_m2": 72.8, "lowest_plasma_frequency_eV": 0.89, "highest_plasma_frequency_eV": 1.01, "resistivity_times_mean_free_path_along_best_axis_1e-16_ohm_m2": 64.5, "resistivity_times_mean_free_path_along_worst_axis_1e-16_ohm_m2": 79.2, "spin_polarisation_of_current_percent": -57}, "structure": {"cell": {"a": 10.218, "b": 5.902, "c": 10.482, "beta": 110.51}, "sites": [["Ba", "4i", 0.1305, 0, 0.3926], ["Ba", "4i", 0.279, 0, 0.8493], ["Ce", "2a", 0, 0, 0], ["Ir", "2d", 0, 0.5, 0.5], ["Ir", "4i", 0.422, 0, 0.2447], ["O", "4i", 0.2279, 0, 0.1164], ["O", "4i", 0.378, 0, 0.6163], ["O", "8j", 0.0295, 0.262, 0.8624], ["O", "8j", 0.1199, 0.264, 0.6298]], "relaxed_in": "r²SCAN", "starting_structure": "a guess, made by putting other elements into another crystal's structure, and relaxing or resizing it with learned potentials"}, "ground_state": {"method": "r²SCAN", "program": "dft", "energy_above_hull_meV_per_atom": 0, "magnetic_order": "ferromagnetic", "kind_of_order_is_decided_in_this_method": false}, "notes_on_the_results": {"notes": ["The plasma frequency is 1.01 eV normal to the ab plane, 0.91 along a and 0.89 along b, with a root mean square of 0.94.", "The resistivity times λ is 64.5 × 10⁻¹⁶ Ω m² normal to the ab plane, 76.3 along a and 79.2 along b, with a harmonic mean of 72.8.", "The mean plasma frequency is 0.43 eV for the majority spin and 0.83 eV for the minority spin, which add in squares. In these sums the two spins have 0.11 and 0.21 states per eV and atom, with root-mean-square velocities of 1.00 and 1.36 × 10⁵ m/s. With one relaxation time, the current's spin polarisation is 57%, in favour of the minority spin.", "The remaining notes are on the crystal's structure and ground state.", "The magnetic order is undecided, since the lowest states are too close to rank with confidence.", "The ground state's Fermi level lies about 0.3 eV below a gap of about 0.5 eV, with 1 hole between them for every 20 atoms.", "Spin–orbit coupling takes the ground state's density of states at the Fermi level from 0.33 to 0.41 per eV per atom."]}, "run_times": {"this_property": ["r²SCAN single point with band energies, 5 runs (20 atoms, 288 k-points, spin-polarised): from 27 s (bands at 70 k-points) to 2.1 min (bands at 320 k-points) on 16 vCPUs, summing to 7.1 min.", "BoltzTraP2, band interpolation and Boltzmann transport, 3 runs (20 atoms, 9 bands): from 3 s (70 irreducible k-points) to 3 s (554 irreducible k-points) on 4 vCPUs (AMD EPYC), summing to 9 s.", "Together these used 1.9 vCPU-hours."]}}